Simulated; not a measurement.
{"formula": "ZrRuGa", "space_group": "P-62m", "property": "plasma frequency and Fermi velocity", "method": {"name": "r²SCAN", "program": "The DFT code and BoltzTraP2 26.3.1", "known_error": "In our tests on 28 metals, its plasma frequencies missed the measured ones by 13% in the median and were mostly too high, most of all in the magnets Fe and FeSn, at 1.7 and 2.6 times the measured."}, "notes": ["BoltzTraP2 interpolated the bands from 140 irreducible k-points. The sums over the Fermi surface are at 300 K, without spin–orbit coupling. The plasma frequency is Drude's, unscreened. All electrons are taken to have one mean free path λ, which isn't calculated. Correlations that make electrons heavier are left out."], "caution": "The crystal's structure or ground state is in some doubt; see the notes after the results.", "structure": {"cell": {"a": 7.073, "c": 3.419}, "sites": [["Zr", "3f", 0.4036, 0, 0], ["Ru", "3g", 0.7427, 0, 0.5], ["Ga", "1a", 0, 0, 0], ["Ga", "2d", "1/3", "2/3", 0.5]], "relaxed_in": "r²SCAN", "starting_structure": "a guess, made by putting other elements into another crystal's structure, and relaxing or resizing it with learned potentials"}, "values": {"plasma_frequency_eV": 2.3, "rms_fermi_velocity_1e5_m_per_s": 3.52, "resistivity_times_mean_free_path_1e-16_ohm_m2": 35.0, "lowest_plasma_frequency_eV": 1.77, "highest_plasma_frequency_eV": 3.1, "resistivity_times_mean_free_path_along_best_axis_1e-16_ohm_m2": 22.4, "resistivity_times_mean_free_path_along_worst_axis_1e-16_ohm_m2": 48.7}, "ground_state": {"method": "r²SCAN", "program": "dft", "energy_above_hull_meV_per_atom": 0, "magnetic_order": "none"}, "notes_on_the_results": {"notes": ["The plasma frequency is 1.77 eV in the ab plane and 3.10 along c, with a root mean square of 2.30. On their own k-mesh, these sums have 0.27 states per eV and atom at the Fermi level.", "The resistivity times λ is 48.7 × 10⁻¹⁶ Ω m² in the ab plane and 22.4 along c, with a harmonic mean of 35.0.", "The remaining notes are on the crystal's structure and ground state.", "Learned potentials relaxed some other structures of this formula and put them higher, and DFT didn't calculate them, so one may still be lower."]}, "run_times": {"this_property": ["r²SCAN single point with band energies (9 atoms, 432 k-points, bands at 64 k-points): 24 s on 4 vCPUs (AMD EPYC).", "r²SCAN single point with band energies, 2 runs (9 atoms, 432 k-points): 8 s (bands at 140 k-points) and 17 s (bands at 320 k-points) on 16 vCPUs (AMD EPYC).", "BoltzTraP2, band interpolation and Boltzmann transport, 2 runs (9 atoms, 7 bands): 3 s (64 irreducible k-points) and 4 s (140 irreducible k-points) on 4 vCPUs (Intel Xeon).", "Together these used 8.7 vCPU-minutes."]}}